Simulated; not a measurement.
{"formula": "Sc3Mg2Ni3", "space_group": "P6_3/mcm", "property": "orbital make-up of the electronic states", "method": {"name": "r²SCAN, with Löwdin's projections of the states", "program": "our DFT code", "known_error": "In our tests on 61 crystals, our DFT code and VASP agreed within 0.05 eV on a centre and 1 point on a share nine times in ten, but another choice of orbitals often changes a share by 10 to 60% of itself, and typically moves a centre by 0.1 eV, or by 0.3 for an early metal's d and 0.7 for a metal's p."}, "notes": ["Our DFT code projects the states on free atoms' orbitals, made orthogonal by Löwdin's method, and our own script averages over energy, so counts and shares are approximate.", "A shell's centre is the mean energy of the middle 80% of its filled states, over all its element's atoms, and its marks are the means around their 10% and 90% points. Its count includes its share of the bonds, so a formally empty shell has one too.", "Energies are from the Fermi level, and states are counted down to −12 eV, or −17 for Sc 3d. A shell may have gaps between its marks, so its centre is a mean and needn't be a level. Weight in a distant band can pull a mark far out, and the centre too.", "Densities of states are of both spins, and are converged to about 5%, except beside narrow peaks and in dips. Those at the Fermi level are averaged over about 0.1 eV, so beside a steep edge they take in its tail.", "The rest of the states lies in shells that aren't named, such as most elements' outer s, or in no orbital, as between the atoms. Most metals' empty p shells aren't projected on, so their neighbours' counts and shares take in part of that weight.", "The d shell of Sc is wide enough to take in part of the neighbours' states, so its weight in the filled states and at the Fermi level can be too high."], "values": {"filled_shells": {"Sc 3d": {"electrons_per_atom": 1.9, "centre_eV": -1.71, "lower_mark_eV": -3.3, "upper_mark_eV": -0.2}, "Ni 3d": {"electrons_per_atom": 9.0, "centre_eV": -1.89, "lower_mark_eV": -2.5, "upper_mark_eV": -1.2}}, "states_at_the_fermi_level_per_eV_per_atom": 0.8, "mean_states_per_eV_per_atom_in_ranges_from_the_fermi_level": {"−1.5 to 0 eV": 0.75, "−0.3 to 0 eV": 0.75, "0 to 0.3 eV": 0.8, "0 to 1.5 eV": 0.76}, "shares_at_the_fermi_level_percent": {"Sc 3d": 49, "Ni 3d": 17, "the rest": 34}, "states_at_the_fermi_level_per_eV_per_atom_of_its_element": {"Sc 3d": 1.04, "Ni 3d": 0.36}}, "structure": {"cell": {"a": 7.687, "c": 5.386}, "sites": [["Sc", "6g", 0.2665, 0, 0.25], ["Mg", "4d", "1/3", "2/3", 0], ["Ni", "6g", 0.611, 0, 0.25]], "relaxed_in": "r²SCAN", "starting_structure": "a guess, made by putting other elements into a known structure and scaling its cell"}, "ground_state": {"method": "r²SCAN", "program": "our DFT code", "energy_above_hull_meV_per_atom": 76, "magnetic_order": "none"}, "notes_on_the_results": {"notes": ["Within 1.5 eV of the Fermi level the density of states, per eV and atom and averaged over about 0.1 eV, is highest (2.46) at the lower end of that range. Within 1.5 eV of the Fermi level it is lowest (0.36) at +1.15 eV."]}, "run_times": {"this_property": ["Our DFT code, r²SCAN single point with density of states (16 atoms, 252 k-points, 1,200-point k-mesh for the density of states): 51 s on 16 vCPUs (Intel Xeon)."]}}